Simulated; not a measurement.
{"series": "Adsorption of AlMeCl2 on bare oxides", "what_changes": "the oxide", "about": "These values are gathered from the members' own records, and the series may have further members that aren't given here. A pair of members is compared in the methods that have both. The methods disagree on it if two put it in opposite orders, each by more than any stated margin, and it's otherwise too close to tell if one is within that margin. Signs are counted likewise. A percentage is null where the mean size is within the margin. Agreement between methods doesn't show that they're right.", "quantities": [{"quantity": "adsorption energy, in eV", "methods_and_checks": ["Plane-wave PAW DFT, with one adsorbate in a periodic slab's cell. A learned potential proposed the poses, r²SCAN+rVV10 relaxed the best, and the other functionals took its lowest structure, which they relaxed again on metals and left as it was elsewhere, so another form may be lower in them. Each value is for the lowest structure found in which the adsorbate stays whole, counted from the clean slab and the free adsorbate, and is negative for binding. A member that reacted in every start, or in effect in its lowest structure, is missing. Reactions weren't searched for and no barrier was calculated, so a member with no remark on a lower product may be only metastable too. Members can also differ in their cell, as each one's coverage shows, and unlike surfaces in their slab's thickness and in how fully they're ended."], "members": [{"member": "bare α-Al₂O₃(0001)", "note": "0.7 per nm²; Al bonded to the surface's O at 1.86 Å; counted from the monomer, though its vapour can be largely dimers; its class is unchecked against measurements", "r²SCAN+rVV10": -5.03, "rev-vdW-DF2": -4.6, "RPBE-D3": -4.43, "HSE06-D3": -5.17, "ωB97M-V": -4.97}, {"member": "bare anatase TiO₂(101)", "note": "0.9 per nm²; Al bonded to the surface's O at 1.79 Å; counted from the monomer, though its vapour can be largely dimers; its class is unchecked against measurements", "r²SCAN+rVV10": -2.59, "rev-vdW-DF2": -2.24, "RPBE-D3": -2.12, "HSE06-D3": -2.7, "ωB97M-V": -2.58}, {"member": "bare monoclinic ZrO₂(-111)", "note": "0.8 per nm²; Al bonded to the surface's O at 1.75 Å; counted from the monomer, though its vapour can be largely dimers; its class is unchecked against measurements", "r²SCAN+rVV10": -3.33, "rev-vdW-DF2": -2.94, "RPBE-D3": -2.7, "HSE06-D3": -3.53, "ωB97M-V": -3.43}, {"member": "bare monoclinic HfO₂(-111)", "note": "0.8 per nm²; Al bonded to the surface's O at 1.75 Å; counted from the monomer, though its vapour can be largely dimers; its class is unchecked against measurements", "r²SCAN+rVV10": -3.44, "rev-vdW-DF2": -3.01, "RPBE-D3": -2.76, "HSE06-D3": -3.6, "ωB97M-V": -3.53}], "agreement": {"margin": 0.05, "all methods": {"on_each_member's_sign": {"agree": 4, "disagree": 0}, "on_each_pair's_order": {"agree": 6, "disagree": 0}}, "rev-vdW-DF2 against r²SCAN+rVV10": {"on_each_member's_sign": {"agree": 4, "disagree": 0}, "on_each_pair's_order": {"agree": 6, "disagree": 0}, "mean_difference": 0.4, "mean_absolute_difference_as_percent_of_the_mean_size": 11.1, "mean_absolute_difference_in_changes_between_members_as_percent_of_their_mean_size": 3.8}, "RPBE-D3 against r²SCAN+rVV10": {"on_each_member's_sign": {"agree": 4, "disagree": 0}, "on_each_pair's_order": {"agree": 6, "disagree": 0}, "mean_difference": 0.595, "mean_absolute_difference_as_percent_of_the_mean_size": 16.5, "mean_absolute_difference_in_changes_between_members_as_percent_of_their_mean_size": 8.9}, "HSE06-D3 against r²SCAN+rVV10": {"on_each_member's_sign": {"agree": 4, "disagree": 0}, "on_each_pair's_order": {"agree": 6, "disagree": 0}, "mean_difference": -0.152, "mean_absolute_difference_as_percent_of_the_mean_size": 4.2, "mean_absolute_difference_in_changes_between_members_as_percent_of_their_mean_size": 3.9}, "ωB97M-V against r²SCAN+rVV10": {"on_each_member's_sign": {"agree": 4, "disagree": 0}, "on_each_pair's_order": {"agree": 6, "disagree": 0}, "mean_difference": -0.03, "mean_absolute_difference_as_percent_of_the_mean_size": 1.8, "mean_absolute_difference_in_changes_between_members_as_percent_of_their_mean_size": 7.8}}}]}